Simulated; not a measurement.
{"formula": "Ru2OF5", "space_group": "P3_121", "property": "a calculation that gave no result", "of": {"calculation": "magnetocrystalline anisotropy", "settings": {"functional": "r2SCAN", "self-consistent": false}}, "method": {"name": "magnetocrystalline anisotropy, for the crystal as relaxed in r²SCAN", "program": "dft"}, "notes": ["The remaining notes are on the crystal's structure and ground state.", "r²SCAN can choose the wrong magnetic order, or give one to a crystal that really has none."], "caution": "The crystal's structure or ground state is in some doubt; see the notes after the results.", "structure": {"cell": {"a": 4.938, "c": 13.73}, "sites": [["Ru", "6c", 0.0181, 0.3255, 0.921], ["O", "3a", 0.9439, 0, "1/3"], ["F", "3b", 0.6938, 0, "5/6"], ["F", "6c", 0.0025, 0.6522, 0.4976], ["F", "6c", 0.3091, 0.6524, 0.3307]], "relaxed_in": "r²SCAN", "starting_structure": "a guess, made by putting other elements into another crystal's structure, and relaxing or resizing it with learned potentials"}, "ground_state": {"method": "r²SCAN", "program": "dft", "energy_above_hull_meV_per_atom": 0, "magnetic_order": "ferrimagnetic"}, "notes_on_the_results": {"notes": ["The anisotropy is not settled, since second variation couldn't be solved, and self-consistent runs alone aren't made for an order of so low a symmetry. The finest k-mesh has 60 points, with a smearing of 0.05 eV.", "The remaining notes are on the crystal's structure and ground state.", "In its magnetic order, a distortion shifts atoms by up to 0.02 Å, which is averaged out in the structure that is given.", "Without a U, the gap in r²SCAN of a compound with moments on an open d shell can be several times too narrow.", "The ground state leaves out spin–orbit coupling, which is strong on Ru, and can change or remove the moments, and with them the order and any gap."]}, "run_times": {"this_calculation": ["r²SCAN single point with force-theorem magnetic anisotropy, stopped by an error (24 atoms, 60 k-points, spin-polarised): 2.6 min on 16 vCPUs (AMD EPYC).", "r²SCAN single point (24 atoms, 60 k-points, spin-polarised): 70 s on 16 vCPUs (AMD EPYC).", "pymatgen, Ewald sums of magnetic dipoles: 2 s on 4 vCPUs (AMD EPYC).", "Together these used 61 vCPU-minutes."]}}